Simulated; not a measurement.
{"formula": "Y3Pd4In2", "space_group": "C2/m", "property": "orbital make-up of the electronic states", "method": {"name": "r²SCAN, with Löwdin's projections of the states", "program": "our DFT code", "known_error": "In our tests on 61 crystals, our DFT code and VASP agreed within 0.05 eV on a centre and 1 point on a share nine times in ten, but another choice of orbitals often changes a share by 10 to 60% of itself, and typically moves a centre by 0.1 eV, or by 0.3 for an early metal's d and 0.7 for a metal's p."}, "notes": ["Our DFT code projects the states on free atoms' orbitals, made orthogonal by Löwdin's method, and our own script averages over energy, so counts and shares are approximate.", "A shell's centre is the mean energy of the middle 80% of its filled states, over all its element's atoms, and its marks are the means around their 10% and 90% points. Its count includes its share of the bonds, so a formally empty shell has one too.", "Energies are from the Fermi level, and states are counted down to −12 eV, or −17 for Y 4d, In 5s and In 5p. A shell may have gaps between its marks, so its centre is a mean and needn't be a level. Weight in a distant band can pull a mark far out, and the centre too.", "Densities of states are of both spins, and are converged to about 5%, except beside narrow peaks and in dips. Those at the Fermi level are averaged over about 0.1 eV, so beside a steep edge they take in its tail.", "The rest of the states lies in shells that aren't named, such as most elements' outer s, or in no orbital, as between the atoms. Most metals' empty p shells aren't projected on, so their neighbours' counts and shares take in part of that weight.", "The d shell of Y is wide enough to take in part of the neighbours' states, so its weight in the filled states and at the Fermi level can be too high.", "These states are calculated without spin–orbit coupling, which would split In 5p."], "structure": {"cell": {"a": 9.621, "b": 4.508, "c": 8.946, "beta": 92.95}, "sites": [["Y", "2a", 0, 0, 0], ["Y", "4i", 0.3689, 0, 0.6095], ["Pd", "4i", 0.0777, 0, 0.6308], ["Pd", "4i", 0.2926, 0, 0.9105], ["In", "4i", 0.3279, 0, 0.2152]], "relaxed_in": "r²SCAN", "starting_structure": "a guess, made by putting other elements into a known structure and scaling its cell"}, "values": {"filled_shells": {"Y 4d": {"electrons_per_atom": 1.9, "centre_eV": -2.4, "lower_mark_eV": -5.2, "upper_mark_eV": -0.3}, "Pd 4d": {"electrons_per_atom": 9.3, "centre_eV": -3.37, "lower_mark_eV": -4.4, "upper_mark_eV": -2.3}, "In 5s": {"electrons_per_atom": 1.2, "centre_eV": -6.11, "lower_mark_eV": -7.4, "upper_mark_eV": -1.8}, "In 5p": {"electrons_per_atom": 2.4, "centre_eV": -2.56, "lower_mark_eV": -4.7, "upper_mark_eV": -0.4}}, "states_at_the_fermi_level_per_eV_per_atom": 0.59, "mean_states_per_eV_per_atom_in_ranges_from_the_fermi_level": {"−1.5 to 0 eV": 0.48, "−0.3 to 0 eV": 0.46, "0 to 0.3 eV": 0.61, "0 to 1.5 eV": 0.62}, "shares_at_the_fermi_level_percent": {"Y 4d": 45, "In 5p": 24, "Pd 4d": 16, "In 5s": 1, "the rest": 14}, "states_at_the_fermi_level_per_eV_per_atom_of_its_element": {"Y 4d": 0.79, "Pd 4d": 0.21, "In 5s": 0.032, "In 5p": 0.63}}, "ground_state": {"method": "r²SCAN", "program": "our DFT code", "energy_above_hull_meV_per_atom": 74, "magnetic_order": "none"}, "notes_on_the_results": {"notes": ["Within 1.5 eV of the Fermi level the density of states, per eV and atom and averaged over about 0.1 eV, is highest (0.85) at +1.40 eV. Within 1.5 eV of the Fermi level it is lowest (0.41) at −1.35 eV."]}, "run_times": {"this_property": ["Our DFT code, r²SCAN single point with density of states (9 atoms, 324 k-points, 2,048-point k-mesh for the density of states): 42 s on 16 vCPUs (AMD EPYC)."]}}